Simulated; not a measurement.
{"reaction": "SnCl2 + SiH2I2 → SnClI + SiH2ClI", "what": "Exchange of ligands in the gas: Cl on Sn changes places with I on the Si of SiH2I2.", "about": "One reaction of two uncharged molecules in the gas. The first is a precursor for atomic layer or chemical vapour deposition, a fragment of one or the product of its earlier exchanges, and the other a co-reactant, etchant, by-product or radical that it may meet. Such reactions run where doses overlap, and are only analogues of those on a surface. The reaction was listed by rule, so the same pair may react faster in another way, and its molecules may never have been made. Each is taken as a monomer, though some, such as BH3 and many of Al's, dimerise. Formulas show which atoms are joined, and no multiple bonds.", "method": {"program": "PySCF 2.15.1, in Gaussian basis sets with density fitting. Elements beyond Kr have scalar-relativistic core potentials, and lighter ones no relativity.", "search": "The learned potential OrbMol-v2 searched each molecule's shapes, conformers and spins. It sought the path from random guesses with the bonds half made, and by drawing the free molecules together, and followed each saddle down on both sides. Isomers of one complex are taken to interconvert freely.", "structures": "The lowest few forms of each molecule and the lowest path's saddles were relaxed in ωB97X-D3(BJ), in def2-TZVP with def2-SVP on C and H. So were that path's intermediates, and the reactants' complex and the deepest one where the potential binds them by over 34 kJ/mol, in one whole spin. That functional also gave the harmonic vibrations (by finite differences), the dipoles, the Mayer bond orders and the Hirshfeld charges, whose free atoms are spherical, spin-restricted Hartree–Fock ones.", "energies": "Single points on those structures in def2-TZVPD, with no counterpoise correction. ωB97M-V is the main method, and each molecule has the spin that is lowest in it. Open shells are unrestricted, and so is a singlet saddle, pair's complex or molecule with a partly filled d shell, where ωB97X-D3(BJ) finds that lower. Those states were tested for stability only in that functional, from which the others start. The d⁰ molecules of Cr, Ru and Os were tested too, unless a doubt says otherwise, but are taken as open shells only where all four functionals prefer that by 8 kJ/mol or more, since exact exchange favours it. Other singlet molecules are restricted and untested. r²SCAN has no exact exchange, and usually puts barriers too low. Spin–orbit coupling is left out, but for the levels of free O, OH and halogen atoms, which are from separate first-order PBE0 runs in our DFT code.", "CCSD(T)": "On restricted Hartree–Fock orbitals with a frozen core, in def2-TZVPP, plus MP2's change on going to def2-QZVPP. It isn't extrapolated to a complete basis. Transition metals' outer s and p shells, and the d shells of Ga to Br and In to I, are correlated in these valence bases with no counterpoise correction, which overbinds their saddles and complexes (by up to 26 kJ/mol, or 39%, in a few tests in MP2).", "thermal_terms": "Ideal gases at 1 bar, of rigid rotors with unscaled harmonic vibrations, each in one conformer. The entropy of modes under about 100 cm⁻¹ is damped by Grimme's formula. All the methods share these terms.", "rates": "Transition-state theory from the free reactants over each saddle, with Eckart's tunnelling. That is in series with their meeting, as hard spheres 5 Å across, and with the products' parting, by detailed balance with such a meeting (or for a single product, with its falling apart at kT/h). They're forward rates, in the limit of high pressure, with any complex in a steady state. An error of 10 kJ/mol changes one eightfold at 300 °C. The shared entropies' error can be tenfold too, and isn't in the spread."}, "known_errors": ["Against measurements on small molecules, ωB97M-V missed three of our five marks. Its reaction enthalpies are off by 7 kJ/mol on average (8%) in 27 cases with no transition metal, which passed, and by 20 (24%) in 14 with one, which missed. Its 16 rates of abstraction are off threefold on average, which passed. Its 12 other rates are off twentyfold, and their changes between like cases by 106%, which missed. The worst are its only two of transition metals: Ti(NMe2)4 with NH3 is ten million times too slow, for no known reason, and Fe(CO)4 with H2, which changes spin, 20,000 times too fast. Its 20 activation energies are off by 7 kJ/mol (42%), which missed. In that order CCSD(T), which lacks that Ti case, is off by 6%, 16%, elevenfold, eightfold and 21%. Four more cases have no calculated rate. Nearly all the rates are of silanes and germanes, and none is of Mo, W, Ru, Rh or Ir, nor of an exchange between centres, a silylation, an addition to an oxo or a transfer of O.", "In 47 random cases with a rate, most of them small, a separate search from other random starts gave one over ten times higher in 1 (2%), by 300,000 times, and over ten times lower in 2.", "DFT refines only the potential's lowest saddle for a stage, unless that fails. "], "molecules": {"SnCl2": {"spin": "singlet", "reacting_bonds": ["Sn–Cl 2.35 Å, order 1.01"], "charges_e": ["Sn +0.49"], "dipole_D": 3.31, "symmetry_number": 2}, "SiH2I2": {"spin": "singlet", "reacting_bonds": ["Si–I 2.41 Å, order 1.18"], "charges_e": ["Si +0.24"], "dipole_D": 0.84, "symmetry_number": 2}, "SnClI": {"spin": "singlet", "reacting_bonds": ["Sn–I 2.67 Å, order 1.12"], "charges_e": ["Sn +0.42"], "dipole_D": 2.89, "symmetry_number": 1}, "SiH2ClI": {"spin": "singlet", "reacting_bonds": ["Si–Cl 2.04 Å, order 1.18"], "charges_e": ["Si +0.30"], "dipole_D": 1.06, "symmetry_number": 1}}, "reaction_enthalpy_at_298_K_kJ_mol": {"ωB97M-V": -25.7, "PW6B95-D3(BJ)": -27.6, "PBE0-D3(BJ)": -26.4, "r²SCAN-D4": -27.4, "CCSD(T)": -26.9, "range": "1.9 kJ/mol, 7% of their mean size", "signs": "agree"}, "of_which_zero_point_kJ_mol": 1.1, "reaction_entropy_at_298_K_J_mol_K": 11.2, "ωB97M-V_reaction_free_energy_at_1_bar_kJ_mol": {"100 °C": -29.9, "200 °C": -31.0, "300 °C": -32.2, "400 °C": -33.3}, "paths": [{"whole_spin": "singlet", "tries": 192, "path": "The lowest found. A lower one may exist.", "stages": [{"saddle_between": "the reactants' complex and the products' complex, by descents in DFT", "imaginary_mode_cm-1": "132i", "enthalpy_over_the_free_reactants_at_298_K_kJ_mol": {"ωB97M-V": 35.8, "PW6B95-D3(BJ)": 23.8, "PBE0-D3(BJ)": 22.5, "r²SCAN-D4": 28.5, "CCSD(T)": 34.5, "range": "13.3 kJ/mol, 46% of their mean size", "signs": "agree"}, "of_which_zero_point_kJ_mol": 3.2, "entropy_at_298_K_J_mol_K": -178.4, "parting": ["Sn–Cl 2.60 Å, order 0.51", "Si–I 2.73 Å, order 0.64"], "forming": ["Sn–I 2.82 Å, order 0.70", "Si–Cl 2.32 Å, order 0.68"], "charge_on_the_first_reactants_atoms_e": 0.01, "structure_Å": "Sn 0.00 0.00 0.00; Cl -0.12 2.38 -1.02; Cl 1.98 0.51 1.18; I 2.80 2.27 -4.57; Si 1.79 2.47 -2.33; H 1.37 3.87 -2.50; H 2.80 2.29 -1.29; I 1.33 -0.22 -2.48"}], "lowest_complexes_found": [{"what": "the products' complex", "enthalpy_over_the_free_reactants_at_298_K_kJ_mol": {"ωB97M-V": -51.6, "PW6B95-D3(BJ)": -58.0, "PBE0-D3(BJ)": -55.9, "r²SCAN-D4": -49.2, "range": "8.8 kJ/mol, 16% of their mean size", "signs": "agree"}, "entropy_at_298_K_J_mol_K": -158.0, "parting": ["Sn–Cl 3.72 Å, order 0.03", "Si–I 3.94 Å, order 0.03"], "forming": ["Sn–I 2.71 Å, order 1.00", "Si–Cl 2.04 Å, order 1.18"], "other_bonds_between_the_two": ["Sn–I 3.13 Å, order 0.33"], "charge_on_the_first_reactants_atoms_e": -0.07}, {"what": "the reactants' complex", "enthalpy_over_the_free_reactants_at_298_K_kJ_mol": {"ωB97M-V": -31.9, "PW6B95-D3(BJ)": -36.2, "PBE0-D3(BJ)": -36.5, "r²SCAN-D4": -31.0, "range": "5.5 kJ/mol, 16% of their mean size", "signs": "agree"}, "entropy_at_298_K_J_mol_K": -157.9, "parting": ["Sn–Cl 2.40 Å, order 0.87", "Si–I 2.46 Å, order 1.00"], "forming": ["Sn–I 3.07 Å, order 0.38", "Si–Cl 3.30 Å, order 0.08"], "charge_on_the_first_reactants_atoms_e": -0.17}]}], "rates": {"°C": [100, 200, 300, 400], "log10_rate_constant_cm3_per_molecule_and_s": {"ωB97M-V": [-20.8, -19.7, -18.9, -18.3], "PW6B95-D3(BJ)": [-19.1, -18.3, -17.8, -17.4], "PBE0-D3(BJ)": [-19.0, -18.2, -17.7, -17.3], "r²SCAN-D4": [-19.8, -18.9, -18.2, -17.7], "CCSD(T)": [-20.6, -19.5, -18.8, -18.2], "range": [1.8, 1.5, 1.2, 1.0]}, "ωB97M-V_log10_chance_per_collision": [-11.2, -10.0, -9.3, -8.8], "ωB97M-V_limited_at_300_°C_by": "a saddle", "ωB97M-V_tunnelling_factor_at_the_highest_saddle": [1.0, 1.0, 1.0, 1.0]}, "run_times": ["search over shapes, conformers and spins, with the learned potential OrbMol-v2, 4 runs (3 to 5 atoms): 10 to 13 s each on 4 vCPUs (AMD EPYC, Intel Xeon).", "ωB97X-D3(BJ) relaxations and vibrations, and single points in four functionals, in PySCF, 4 runs (3 to 5 atoms): 57 to 118 s each on 4 vCPUs (AMD EPYC).", "search for a reaction's path, with the learned potential OrbMol-v2, 2 runs (8 atoms): 135 to 168 s each on 16 vCPUs (AMD EPYC, Intel Xeon).", "ωB97X-D3(BJ) saddle search and vibrations, and single points in four functionals, in PySCF (8 atoms): 1,165 s on 8 vCPUs (AMD EPYC).", "ωB97X-D3(BJ) relaxation of a complex, its vibrations, and single points in four functionals, in PySCF, 2 runs (8 atoms): 743 to 756 s each on 8 vCPUs (AMD EPYC).", "CCSD(T) in a triple-zeta basis, and MP2 in that and a quadruple-zeta one, in PySCF (8 atoms): 1,892 s on 16 vCPUs (AMD EPYC).", "CCSD(T) in a triple-zeta basis, and MP2 in that and a quadruple-zeta one, in PySCF, 3 runs (3 to 5 atoms): 56 to 247 s each on 4 vCPUs (AMD EPYC).", "CCSD(T) in a triple-zeta basis, and MP2 in that and a quadruple-zeta one, in PySCF (5 atoms): 122 s on 8 vCPUs (AMD EPYC)."]}